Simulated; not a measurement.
{"formula": "RaSrGa4O8", "space_group": "Imm2", "property": "effective masses", "method": {"name": "r²SCAN without spin–orbit coupling or phonons, as the bare bands' conductivity masses, averaged over each edge's carriers at 300 K", "program": "The DFT code and BoltzTraP2 26.3.1"}, "notes": ["A carrier's mass is the harmonic mean over directions.", "The distance to the next band is the least at one k-point, among the states within 0.1 eV of the edge.", "Spin–orbit coupling on its heavy atoms can change the masses markedly.", "Coordinates of k are in the reciprocal axes of the conventional cell.", "The remaining notes are on the crystal's structure and ground state.", "Nearly all the compounds of Ra from which the hull is built are copies of like elements' compounds, so a missing competing phase is likelier than usual.", "The gap in r²SCAN is typically 20 to 30% too narrow, by our tests."], "caution": "Some of these results are doubtful; see the notes after them.", "structure": {"cell": {"a": 8.526, "b": 9.352, "c": 5.238}, "sites": [["Ra", "2a", 0, 0, 0], ["Sr", "2b", 0, 0.5, 0.43], ["Ga", "8e", 0.2049, 0.3324, 0.9541], ["O", "4c", 0.2053, 0, 0.5683], ["O", "4d", 0, 0.3238, 0.0643], ["O", "8e", 0.2103, 0.3287, 0.6023]], "relaxed_in": "r²SCAN", "starting_structure": "a guess, made by putting other elements into another crystal's structure, with its cell estimated from like compounds, by learned potentials and a fit to DFT's volumes"}, "values": {"electron_mass_mₑ": 0.35, "electron_masses_by_direction_mₑ": {"along c": 0.33, "along b": 0.35, "along a": 0.39}, "electron_density_of_states_mass_mₑ": 0.35, "effective_density_of_conduction_states_at_300_K_per_cm3": 5.2e+18, "conduction_bottom_at": "Γ", "distance_to_the_next_conduction_band_eV": 3.21, "hole_mass_mₑ": 4.4, "hole_masses_by_direction_mₑ": {"along a": 2.5, "along c": 6.3, "along b": 8.3}, "hole_density_of_states_mass_mₑ": 7.1, "effective_density_of_valence_states_at_300_K_per_cm3": 4.8e+20, "valence_top_at": "near k = (0, 0.25, 0)", "distance_to_the_next_valence_band_eV": 0.0}, "ground_state": {"method": "r²SCAN", "program": "dft", "energy_above_hull_meV_per_atom": 0, "magnetic_order": "none"}, "notes_on_the_results": {"notes": ["The valence band comes within 0.02 eV of its top at Γ too."], "on_the_method": {"known_error": "We have no test on bands as narrow as its holes', whose masses depend strongly on the functional, and whose real carriers often hop as small polarons, while in our tests the electrons' masses of 12 semiconductors were 8% off HSE06's."}}, "run_times": {"this_property": ["r²SCAN single point with band energies, 2 runs (14 atoms, 45 k-points): 21 s (bands at 32 k-points) and 40 s (bands at 51 k-points) on 4 vCPUs.", "r²SCAN single point with band energies, 4 runs (14 atoms, 45 k-points): from 16 s (bands at 138 k-points) to 37 s (bands at 253 k-points) on 16 vCPUs, summing to 1.9 min.", "BoltzTraP2, band interpolation and Boltzmann transport (14 atoms, 8 bands, 446 irreducible k-points): 22 s on 4 vCPUs (Intel Xeon).", "Together these used 35 vCPU-minutes."]}}